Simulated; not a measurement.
{"formula": "BaLa2RuO7", "space_group": "P2_1/c", "property": "magnetic ground state among collinear orders", "method": {"name": "r²SCAN", "program": "dft", "known_error": "On insulators without a U in our tests, it told rightly whether a magnet has a net moment or is an antiferromagnet in 124 of 135, missed measured ordered moments by 0.4 μB on average, and gave an order to 9 of 22 that really have none. Its competing phases and elements may have used any of our builds. Put on one zero, their energies agreed within 0.13 meV per atom in nine of ten, but about one magnetic run in fifty ended in another state."}, "notes": ["The moments are spins alone, and a site's is that within a sphere whose radius is about 0.4 of its atom's shortest bond. That holds only a third to three quarters of a 4d or 5d ion's spin.", "A label such as O1 counts that element's sites, in the structure's order."], "caution": "Some of these results are doubtful; see the notes after them.", "structure": {"cell": {"a": 8.771, "b": 5.803, "c": 12.829, "beta": 104.35}, "sites": [["Ba", "4e", 0.0132, 0.0226, 0.3629], ["La", "4e", 0.3008, 0.5166, 0.4203], ["La", "4e", 0.4326, 0.0071, 0.634], ["Ru", "4e", 0.2195, 0.0276, 0.1618], ["O", "4e", 0.0035, 0.0211, 0.154], ["O", "4e", 0.1918, 0.2416, 0.0446], ["O", "4e", 0.2042, 0.7393, 0.5641], ["O", "4e", 0.2438, 0.202, 0.7554], ["O", "4e", 0.2625, 0.6648, 0.7865], ["O", "4e", 0.442, 0.0405, 0.1741], ["O", "4e", 0.491, 0.2347, 0.4924]], "relaxed_in": "r²SCAN", "starting_structure": "a guess, made by putting other elements into another crystal's structure, and relaxing or resizing it with learned potentials"}, "values": {"magnetic_order": "antiferromagnetic", "kind_of_order_is_decided_in_this_method": true, "net_moment_μB_per_formula_unit": 0.0, "site_moments_μB": {"Ru": [1.0, -1.0], "O1": [0.06, -0.06], "O2": [0.06, -0.06], "O3": [0.12, -0.12], "O4": [0.09, -0.09], "O5": [0.08, -0.08], "O6": [0.05, -0.05]}, "list_of_orders": [{"order": "the ground state's order (spins opposed in none of the Ru–Ru pairs at 4.92 Å, half at 5.68 Å and 1/3 at 7.18 Å)", "energy_meV_per_magnetic_atom": -2.7}, {"order": "spins opposed in none of the Ru–Ru pairs at 4.92 Å, half at 5.68 Å and 2/3 at 7.18 Å", "energy_meV_per_magnetic_atom": -1.0}, {"order": "parallel spins", "energy_meV_per_magnetic_atom": 0}, {"order": "spins opposed in none of the Ru–Ru pairs at 4.92 Å, all at 5.68 Å and 1/3 at 7.18 Å", "energy_meV_per_magnetic_atom": 5.1}, {"order": "spins opposed in all of the Ru–Ru pairs at 4.92 Å, half at 5.68 Å and 1/3 at 7.18 Å", "energy_meV_per_magnetic_atom": 5.4}]}, "ground_state": {"method": "r²SCAN", "program": "dft", "energy_above_hull_meV_per_atom": 0}, "notes_on_the_results": {"notes": ["By their coarse meshes of k-points, the list's energies can be several meV off.", "Spins are parallel out to 4.92 Å, and opposed in half of the Ru–Ru pairs at 5.68 Å and in half at 5.72 Å. The spins form (011) layers 1.7 to 3.6 Å apart, two up and two down.", "This is the lowest state found from 15 collinear starts. The list's distances and energies, per Ru, are from rougher runs with fewer k-points, on the structure relaxed from parallel spins. With the full k-points, and relaxed only where that promised a gain, this state lies 2.7 meV per Ru below parallel spins. Relaxing this order promised next to no gain, so its structure is the one to which the parallel start relaxed. The list leaves out further states, from +6.3 up.", "Without a U, the gap in r²SCAN of a compound with moments on an open d shell can be several times too narrow.", "The ground state leaves out spin–orbit coupling, which is strong on Ru, and can change or remove the moments, and with them the order and any gap."]}}